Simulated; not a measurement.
{"property": "how strain changes a point defect's energies", "host": "α-Al2O3", "formula": "Al2O3", "defect": "Hf on a site of Al paired with Zn on a site of Al", "symbol": "Hf_Al–Zn_Al", "method": "Plane-wave PAW DFT, in a supercell of 190 sites with one k-point away from Γ, Gaussian smearing of 0.01 eV and no symmetry, at 0 K and without vibrations, dispersion or spin–orbit coupling. Each charge starts from its own lowest site, structure and spin, which a search of many sites, rebonded shapes and random moves had found in r²SCAN and HSE06, without strain and with an older build. HSE06 relaxed the atoms to 0.005 eV/Å without strain, and to 0.01 at each strain of the series. DD-r²SCAN and r²SCAN each moved the atoms again, without strain. Each method has its own lattice and elastic constants, and its cutoff's middle is 510 eV in HSE06, 570 eV in DD-r²SCAN and 570 eV in r²SCAN. DD-r²SCAN is a dielectric-dependent global hybrid on r²SCAN, whose 32.2% of exact exchange is the inverse of r²SCAN's optical permittivity. G₀W₀ gives only the slope of the host's gap, on r²SCAN's orbitals and lattice and among 4×4×4 k-points. Each relaxed cell was searched for lower electronic states, with an open shell's net spin held. A strained one starts from the unstrained structure and magnetic order, so another form may come lower under strain. Dipoles come from the stress less the perfect supercell's, averaged over the defect's own symmetry. Charged formation energies have Kumagai and Oba's correction, with r²SCAN's static permittivity and its slope in the strain. Their dipoles take the band edge's own slope, in place of the program's estimated offset.", "known_error": "Against measurements, and as a share of their mean size, HSE06 missed the volumes of 12 dopants in Si, Ge, GaAs and diamond by 20% on average, the pressure shifts of 16 levels in Si, Ge, GaAs and InP by 19%, and the traceless dipoles of 6 defects in Si and diamond by 26%, with every clear sign right. Most of those levels' shifts are largely the band's own. No other host was checked, and so no oxide or nitride.", "definitions": "Strain and stress are positive in tension. The conventional cell's a lies along x and its b in the plane of x and y, and tensors are listed as xx, yy, zz, yz, xz and xy. The elastic dipole is minus the formation energy's slope in the strain, with the atoms' chemical potentials fixed. The relaxation volume is that energy's slope in the pressure, where 1 Å³ is 6.24 meV/GPa. It's the crystal's change of volume at a fixed number of sites. An atom's listed neighbours are only its nearest, and may leave out bonds that are over about a tenth longer. A charged defect's values depend on where its electrons go, and have the Fermi level tied to the valence band's top unless they name the conduction band. Where a strain splits either edge, dipoles and slopes take its mean, while the series takes the highest valence state and the lowest conduction one. Under biaxial strain the crystal is a film on the named plane with a free face, and under uniaxial stress a bar along the named direction with free sides, both by linear elasticity. Slopes are for the printed orientation under each equivalent plane or direction. The series takes at each sign the one that lowers the energy most, as if the defect could turn. Each charge is oriented and turned by itself, so the difference of two charges' printed slopes needn't be a level's. The values hold only for the printed form and its copies under the host's symmetry. Any form on an unlike site or along an unlike bond wasn't strained, though it can lie close in energy and have slopes of the other sign.", "notes": ["By the search it can also take the charge -2 and +2, at which it wasn't strained.", "All the methods share a supercell and k-point that needn't have the host's symmetry. Where an unpaired electron has nearly equal orbitals to choose from, that can pick one or turn the dipole."], "host_crystal": {"space_group": "R-3c", "a_b_c_Å": {"HSE06": [4.753, 4.753, 12.98], "DD-r²SCAN": [4.719, 4.719, 12.89], "r²SCAN": [4.759, 4.759, 12.996]}, "volume_per_atom_Å3": {"HSE06": 8.46, "DD-r²SCAN": 8.29, "r²SCAN": 8.5}, "bulk_modulus_GPa": {"HSE06": 258, "DD-r²SCAN": 277, "r²SCAN": 255}, "elastic_constants_in_HSE06_GPa": {"C11": 500, "C12": 166, "C13": 121, "C14": 21, "C24": -21, "C33": 503, "C44": 150, "C56": 21, "C66": 167}, "band_gap_eV": {"HSE06": 8.17, "DD-r²SCAN": 10.51, "r²SCAN": 7.15}, "gap_under_pressure_meV_per_GPa": {"HSE06": 51.3, "DD-r²SCAN": 50.2, "r²SCAN": 49.6, "G₀W₀": 56.8}, "dipole_to_add_per_unit_charge_for_the_conduction_band_in_HSE06_eV": [17.6, 17.6, 5.3, 0.0, 0.0, 0.0]}, "states": [{"charge": 1, "net_spin_μB": 1, "structure_in_HSE06": {"point_group_within_0.04_Å": "1", "in_words": "One Zn has 3 O at 1.91 to 1.94 Å and 3 O at 2.11 to 2.19 Å, and lies 0.15 Å from a site of Al, which in the perfect crystal has 6 neighbours at a mean 1.91 Å. One Hf has 6 O at 1.98 to 2.10 Å and 1 Zn at 2.85 Å, and lies on a site of Al, which in the perfect crystal has 6 neighbours at a mean 1.91 Å. The largest moments, in μB, are 0.34 on O, 0.13 on Zn and 0.11 on O.", "nearest_atoms_Å": ["Zn 0.01 0.02 -1.43", "Hf -0.01 -0.02 1.42", "O -1.01 1.47 -2.16", "O 1.77 0.10 -2.15", "O -0.79 -1.59 -2.14", "O -1.00 -1.52 2.26", "O -0.81 1.60 2.25", "O 1.80 -0.12 2.25", "O 0.81 -1.37 0.06", "O -1.58 -0.04 0.05", "O 0.76 1.36 0.03"]}, "Bader_charges_and_volumes_in_HSE06": "Zn +1.45 e and 7.8 Å³; Hf +2.75 e and 9.2 Å³; the perfect host's Al +2.59 e and 3.1 Å³; the perfect host's O -1.72 e and 12.0 Å³", "elastic_dipole_eV": {"HSE06": [24.0, 21.2, 26.7, -1.1, -0.1, -1.8], "DD-r²SCAN": [27.2, 23.9, 30.1, 0.1, 1.2, -1.6], "r²SCAN": [23.9, 20.4, 26.0, -1.0, -1.1, -0.8]}, "relaxation_volume_Å3": {"HSE06": 15.0, "DD-r²SCAN": 15.7, "r²SCAN": 14.8}, "relaxation_volume_with_the_Fermi_level_at_the_conduction_band_Å3": {"HSE06": 23.2, "DD-r²SCAN": 23.8, "r²SCAN": 22.7}, "slopes_of_the_formation_energy": {"meV_per_%_of_biaxial_strain": {"(0 0 1)": {"HSE06": -323, "DD-r²SCAN": -366, "r²SCAN": -321}}, "meV_per_%_of_strain_under_uniaxial_stress": {"[1 0 0]": {"HSE06": -134, "DD-r²SCAN": -150, "r²SCAN": -138}, "[0 1 0]": {"HSE06": -123, "DD-r²SCAN": -139, "r²SCAN": -108}, "[1 1 0]": {"HSE06": -83, "DD-r²SCAN": -98, "r²SCAN": -94}}}}, {"charge": 0, "net_spin_μB": 0, "structure_in_HSE06": {"point_group_within_0.1_Å": "3", "in_words": "One Zn has 3 O at 1.90 Å, and lies 0.32 Å from a site of Al, which in the perfect crystal has 6 neighbours at a mean 1.91 Å. One Hf has 6 O at 2.02 to 2.05 Å, 3 Al at 2.89 Å and 1 Zn at 2.92 Å, and lies on a site of Al, which in the perfect crystal has 6 neighbours at a mean 1.91 Å.", "nearest_atoms_Å": ["Zn 0.00 0.00 -1.46", "Hf 0.00 0.00 1.46", "O 1.81 0.13 -2.02", "O -0.79 -1.63 -2.02", "O -1.02 1.50 -2.02", "O -0.80 1.60 2.39", "O 1.79 -0.11 2.39", "O -0.99 -1.49 2.39", "O 0.83 -1.37 0.18", "O -1.60 -0.03 0.18", "O 0.77 1.41 0.18", "Al 0.00 2.85 1.01", "Al 2.47 -1.43 1.01", "Al -2.47 -1.43 1.01"]}, "Bader_charges_and_volumes_in_HSE06": "Zn +1.37 e and 8.2 Å³; Hf +2.74 e and 9.1 Å³", "elastic_dipole_eV": {"HSE06": [27.3, 27.3, 21.3, 0.0, 0.0, 0.0], "DD-r²SCAN": [29.0, 29.0, 22.3, 0.0, 0.0, 0.0], "r²SCAN": [26.7, 26.7, 20.7, 0.0, 0.0, 0.0]}, "relaxation_volume_Å3": {"HSE06": 15.7, "DD-r²SCAN": 15.4, "r²SCAN": 15.4}, "slopes_of_the_formation_energy": {"meV_per_%_of_biaxial_strain": {"(0 0 1)": {"HSE06": -444, "DD-r²SCAN": -473, "r²SCAN": -437}}, "meV_per_%_of_strain_under_uniaxial_stress": {"[1 0 0], [0 1 0], [1 1 0]": {"HSE06": -156, "DD-r²SCAN": -167, "r²SCAN": -154}}}}, {"charge": -1, "net_spin_μB": 1, "structure_in_HSE06": {"point_group_within_0.04_Å": "1", "in_words": "One Zn has 3 O at 1.91 to 1.95 Å and 3 O at 2.19 to 2.24 Å, and lies 0.22 Å from a site of Al, which in the perfect crystal has 6 neighbours at a mean 1.91 Å. One Hf has 6 O at 1.96 to 2.21 Å, 1 Al at 2.81 Å and 1 Zn at 2.82 Å, and lies 0.15 Å from a site of Al, which in the perfect crystal has 6 neighbours at a mean 1.91 Å. The largest moments, in μB, are 0.66 on Hf.", "nearest_atoms_Å": ["Zn 0.02 1.35 -0.41", "Hf -0.02 -1.35 0.40", "O 1.04 2.82 -1.08", "O -1.79 1.42 -1.06", "O 0.84 -0.23 -1.19", "O -0.86 0.18 1.29", "O 1.90 -1.56 1.17", "O -1.04 -3.00 1.17", "O -1.53 -1.49 -1.13", "O 1.52 1.31 1.19", "O 0.79 -2.76 -1.09", "O -0.75 2.66 1.21", "Al 0.05 -1.44 -2.40"]}, "Bader_charges_and_volumes_in_HSE06": "Zn +1.36 e and 8.0 Å³; Hf +2.19 e and 11.0 Å³", "elastic_dipole_eV": {"HSE06": [34.8, 30.2, 20.4, 0.4, -2.2, 0.5], "DD-r²SCAN": [36.7, 32.1, 21.5, 0.3, -2.3, 0.5], "r²SCAN": [34.5, 29.3, 19.2, 0.7, -2.4, 0.6]}, "relaxation_volume_Å3": {"HSE06": 17.5, "DD-r²SCAN": 17.3, "r²SCAN": 17.2}, "relaxation_volume_with_the_Fermi_level_at_the_conduction_band_Å3": {"HSE06": 9.3, "DD-r²SCAN": 9.2, "r²SCAN": 9.2}, "slopes_of_the_formation_energy": {"meV_per_%_of_biaxial_strain": {"(0 0 1)": {"HSE06": -551, "DD-r²SCAN": -585, "r²SCAN": -548}}, "meV_per_%_of_strain_under_uniaxial_stress": {"[1 0 0]": {"HSE06": -222, "DD-r²SCAN": -235, "r²SCAN": -225}, "[0 1 0]": {"HSE06": -169, "DD-r²SCAN": -182, "r²SCAN": -166}, "[1 1 0]": {"HSE06": -189, "DD-r²SCAN": -201, "r²SCAN": -188}}}}], "levels": [{"transition": "(+1/0)", "above_the_valence_band_eV": {"HSE06": 0.42, "DD-r²SCAN": 1.24, "r²SCAN": 0.17}, "growth_of_its_distance_from_the_valence_band_meV_per_GPa": {"HSE06": 4, "DD-r²SCAN": -2, "r²SCAN": 4}, "growth_of_its_distance_from_the_conduction_band_meV_per_GPa": {"HSE06": 47, "DD-r²SCAN": 52, "r²SCAN": 46}}, {"transition": "(0/-1)", "notes": ["These charges' lowest forms are different centres, on unlike sites, along unlike axes or with their parts exchanged. So this level and its shifts hold only if the defect can move from one to the other."], "above_the_valence_band_eV": {"HSE06": 7.34, "DD-r²SCAN": 8.44, "r²SCAN": 6.54}, "growth_of_its_distance_from_the_valence_band_meV_per_GPa": {"HSE06": 12, "DD-r²SCAN": 12, "r²SCAN": 11}, "growth_of_its_distance_from_the_conduction_band_meV_per_GPa": {"HSE06": 40, "DD-r²SCAN": 39, "r²SCAN": 39}}], "agreement_of_the_methods": "Each of the defect's volumes and slopes has 3 methods. Of the 19 that aren't close to zero, they differ on the sign of 1 (the shift of (+1/0) from the valence band), and their range is a median 7% of the largest size. They agree on the order of the charges' volumes.", "series_in_HSE06": {"hydrostatic_pressure": {"volume_change_%": [-1.5, 0.0, 1.5], "pressure_GPa": [3.99, 0.0, -3.74], "band_gap_eV": [8.369, 8.17, 7.973], "charge_+1": {"change_in_formation_energy_meV": [365, 0, -357], "the_same_at_the_conduction_band_meV": [564, 0, -554], "mean_distance_from_Zn_to_its_4_nearest_O_Å": [1.955, 1.968, 1.983], "mean_distance_from_Hf_to_its_6_nearest_O_Å": [2.033, 2.039, 2.045]}, "charge_0": {"change_in_formation_energy_meV": [384, 0, -372], "mean_distance_from_Zn_to_its_3_nearest_O_Å": [1.894, 1.902, 1.909], "mean_distance_from_Hf_to_its_6_nearest_O_Å": [2.026, 2.033, 2.04]}, "charge_-1": {"change_in_formation_energy_meV": [427, 0, -417], "mean_distance_from_Zn_to_its_3_nearest_O_Å": [1.919, 1.929, 1.939], "mean_distance_from_Hf_to_its_5_nearest_O_Å": [2.073, 2.082, 2.091]}, "(+1/0)_above_the_valence_band_eV": [0.434, 0.415, 0.401], "(0/-1)_between_different_centres_above_the_valence_band_eV": [7.381, 7.338, 7.293]}, "biaxial_strain_on_(0 0 1)": {"strain_%": [-2.0, -1.0, 0.0, 1.0, 2.0], "stress_GPa": [-13.01, -6.29, 0.0, 5.88, 11.37], "volume_change_per_unit_strain": 1.52, "band_gap_eV": [8.594, 8.408, 8.17, 7.843, 7.519], "rise_of_the_valence_top_beyond_its_mean_slope_meV": [222, 88, 0, -2, -6], "charge_+1": {"change_in_formation_energy_meV": [881, 414, 0, -320, -638], "the_same_at_the_conduction_band_meV": [1305, 651, 0, -647, -1288], "mean_distance_from_Zn_to_its_4_nearest_O_Å": [1.942, 1.955, 1.968, 1.982, 1.996], "mean_distance_from_Hf_to_its_6_nearest_O_Å": [2.022, 2.03, 2.039, 2.048, 2.057]}, "charge_0": {"change_in_formation_energy_meV": [914, 451, 0, -438, -862], "mean_distance_from_Zn_to_its_3_nearest_O_Å": [1.884, 1.893, 1.902, 1.911, 1.921], "mean_distance_from_Hf_to_its_6_nearest_O_Å": [2.016, 2.024, 2.033, 2.042, 2.05]}, "charge_-1": {"change_in_formation_energy_meV": [875, 463, 0, -553, -1109], "mean_distance_from_Zn_to_its_3_nearest_O_Å": [1.911, 1.92, 1.929, 1.938, 1.948], "mean_distance_from_Hf_to_its_5_nearest_O_Å": [2.063, 2.072, 2.082, 2.091, 2.099]}, "(+1/0)_above_the_valence_band_eV": [0.448, 0.453, 0.415, 0.298, 0.191], "(0/-1)_between_different_centres_above_the_valence_band_eV": [7.299, 7.35, 7.338, 7.223, 7.091]}, "uniaxial_stress_along_[1 0 0]_unless_another_is_named": {"strain_%": [-1.0, 0.0, 1.0], "stress_GPa": [-4.3, 0.0, 4.23], "volume_change_per_unit_strain": 0.53, "band_gap_eV": [8.242, 8.17, 8.053], "rise_of_the_valence_top_beyond_its_mean_slope_meV": [40, 0, 0], "charge_+1": {"direction": ["[1 1 0]", null, "[1 0 0]"], "change_in_formation_energy_meV": [122, 0, -139], "the_same_at_the_conduction_band_meV": [194, 0, -256], "mean_distance_from_Zn_to_its_4_nearest_O_Å": [1.96, 1.968, 1.968], "mean_distance_from_Hf_to_its_6_nearest_O_Å": [2.036, 2.039, 2.042]}, "charge_0": {"change_in_formation_energy_meV": [156, 0, -155], "mean_distance_from_Zn_to_its_3_nearest_O_Å": [1.899, 1.902, 1.905], "mean_distance_from_Hf_to_its_6_nearest_O_Å": [2.03, 2.033, 2.036]}, "charge_-1": {"direction": ["[0 1 0]", null, "[1 0 0]"], "change_in_formation_energy_meV": [127, 0, -227], "mean_distance_from_Zn_to_its_3_nearest_O_Å": [1.926, 1.929, 1.933], "mean_distance_from_Hf_to_its_5_nearest_O_Å": [2.079, 2.082, 2.087]}, "(+1/0)_above_the_valence_band_eV": [0.449, 0.415, 0.399], "(0/-1)_between_different_centres_above_the_valence_band_eV": [7.309, 7.338, 7.266]}}, "run_times": ["HSE06 relaxation and search for lower states of the perfect supercell, in the DFT code (190 atoms): 35 s on one H200.", "HSE06 relaxation and search for lower states, in the DFT code, 3 runs (190 atoms): 30 to 64 s each on one H100.", "HSE06 relaxations and searches for lower states under strain of the perfect supercell, in the DFT code (190 atoms): 43 s on one H100.", "HSE06 relaxations and searches for lower states under strain of the perfect supercell, in the DFT code, 4 runs (190 atoms): 38 to 74 s each on one H200.", "HSE06 relaxations and searches for lower states under strain, in the DFT code, 3 runs (190 atoms): 177 to 260 s each on one H100.", "DD-r²SCAN relaxation and search for lower states of the perfect supercell, in the DFT code (190 atoms): 36 s on one H200.", "DD-r²SCAN relaxation and search for lower states, in the DFT code, 3 runs (190 atoms): 39 to 61 s each on one H100.", "r²SCAN relaxation and search for lower states of the perfect supercell, in the DFT code (190 atoms): 118 s on 8 vCPUs (AMD EPYC).", "r²SCAN relaxation and search for lower states, in the DFT code, 3 runs (190 atoms): 160 to 562 s each on 8 vCPUs (AMD EPYC 9755)."]}